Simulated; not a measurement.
{"material": "P4/mbm V₃B₂(100) on Fm-3m NiO(100)", "family": "metals on semiconductors and insulators", "design": {"substrate": "NiO", "film": "V3B2", "fit": 1}, "method": "One abrupt interface between two stoichiometric slabs in vacuum, at 0 K, with the film strained to the substrate. Indices are on the axes of each space group's standard setting. Each crystal was relaxed beforehand in r²SCAN+rVV10 in VASP. The learned potential PET-MAD ranked its faces and endings, and with D3 chose the arrangement, and but for magnetic metals and some other magnets set the film's thinning and inner displacements and each slab's far face, which DFT holds as they are. r²SCAN+rVV10 in our DFT code (PAW, 480 eV, dipole correction) relaxed up to 6 Å on each side of the interface, and the same atoms of each slab alone, for up to three pairs of endings. The values are those of the pair with the highest work of separation less the cost of its two cuts, which is the potential's less what the bare slabs gain in DFT. Band edges are those of the unstrained bulk crystals in HSE06, plus any spin–orbit shift from r²SCAN in VASP, lined up by the atoms' potentials in each slab's middle, and followed to the interface along any field there.", "check_against_measurements": {"summary": "The barriers were compared with published measurements on 249 pairs, whatever face was measured and with a pair's two barriers related by its measured gap, and were 0.45 eV off for electrons and 0.53 for holes (root mean square), with the largest misses on wide gaps. Their differences between two substrates under one metal beat predicting none, though for electrons only narrowly without the gaps of over 5 eV, but those between two metals on one substrate didn't: they were 0.44 eV off against 0.38, though 70% of those measured at 0.2 eV or more had the right sign. The works were compared with those of 62 pairs, mostly from liquid drops on ceramics or glass and then raised by 28% (the median by which the solid metals' calculated surface energies exceed their liquids' measured surface tensions), and were 0.76 J/m² too high on average, most of all on nitrides, SiC and diamond, and their differences were worse than predicting none (1.04 against 0.54 J/m²). The dipole is unchecked. Where two metals' barriers were calculated to differ by 0.65 eV or more, the measured difference was typically a third of that, so a ranking of metals is the calculation's, and may not hold in real contacts. The 25 electron barriers that were calculated at 0.6 eV or less, with 1.5 eV or more for holes, were 0.5 eV too low on average. About a fifth of the library was added after this comparison: most of its magnets, ordered alloys and semimetals, every crystal of over 24 atoms, and those with Pr, Nd or a noble gas. Eleven electron barriers with those metals, seven of them Cr's, were then 0.77 eV off, or 0.43 without Cr on BN, which was 2.2 eV too low. Three more were stopped unfinished.", "properties": {"electron barrier": {"bar": "missed, with an error in a change of substrate of 0.63 eV, against a bar of 0.40 and 1.31 for predicting no change", "least_change_taken_as_resolved": "0.65 eV"}, "hole barrier": {"bar": "missed, with an error in a change of substrate of 0.80 eV, against a bar of 0.40 and 1.71 for predicting no change", "least_change_taken_as_resolved": "0.8 eV"}}, "failed": {"a barrier's change between two metals on one substrate": "an error of 0.44 eV, against a bar of 0.40 and 0.38 for predicting no change", "work of separation": "an error in a change of 1.04 J/m², against a bar of 0.45 and 0.54 for predicting no change"}}, "known_limit": "Against measurements of liquid metals on crystals with a gap, this method's works of separation did worse than predicting no change. They are those of ideal, clean faces, and can be many times the measured ones, above all on diamond, SiC and nitrides. Our DFT code often warns that a k-mesh, which is shifted off Γ, lacks the crystal's symmetry. For 107 bulk crystals with that warning, the HSE06 gaps were within 0.1 eV of VASP's. Its effect on the slabs is untested.", "warnings": ["HSE06 can miss a magnet's gap by over 1 eV. It makes those of iron(III)'s and chromium(III)'s oxides too wide, and those of manganese(II)'s compounds too narrow.", "Nothing tests how far the two crystals would react in time, or whether this interface could be grown. Other faces, endings or oxygen contents can give very different values."], "substrate": {"formula": "NiO", "space_group": "Fm-3m", "lattice_lengths_A": [4.149, 4.149, 4.149], "face": "(100)", "cells_in_the_ending": 1, "outer_planes_before_relaxing": "Ni₂O₂, Ni₂O₂ at 2.1 Å", "on_the_relaxed_bare_face": "each element's outermost atom lies at a depth of 0.0 Å for O and 0.0 Å for Ni", "space_group_note": "The group is that without the spins. The cell was relaxed in a magnetic order of lower symmetry.", "hse06_gap_eV": 4.63, "r2scan_rvv10_gap_without_spin_orbit_coupling_eV": 2.4, "spin_orbit_coupling_included": false, "bare_ionisation_energy_eV": 6.07, "bare_electron_affinity_eV": 1.44}, "film": {"formula": "V3B2", "space_group": "P4/mbm", "lattice_lengths_A": [5.698, 5.698, 3.003], "face": "(100)", "cells_in_the_ending": 1, "outer_planes_before_relaxing": "V, B at 0.4 Å, V at 1.0 Å, B at 1.6 Å", "on_the_relaxed_bare_face": "each element's outermost atom lies at a depth of 0.0 Å for V and 0.4 Å for B", "note": "The lattice lengths are the unstrained crystal's, and the bare levels the strained film's.", "bare_work_function_eV": 4.27}, "fit": "1 cell of V₃B₂(100) on 1 of NiO(100), with [001] along [011], in 17.2 Å² and 56 atoms; the film is strained by +2.9% and −2.2% in the plane and +0.1% along its normal", "values": {"electron_barrier_eV": 2.7, "hole_barrier_eV": 1.93, "work_of_separation_J_per_m2": 3.84, "shortest_distance_across_A": 1.88, "interface_dipole_eV": 0.12}, "standard_errors": {}, "definitions": {"electron_barrier_eV": "The substrate's conduction edge less the Fermi level.", "hole_barrier_eV": "The Fermi level less the substrate's valence edge.", "work_of_separation_J_per_m2": "The energy to part the interface into two relaxed slabs, with the film still strained.", "shortest_distance_across_A": "The shortest distance between an atom of the substrate and one of the film.", "interface_dipole_eV": "How far joining raises the film's levels against the substrate's, from where a common vacuum level puts them."}, "search": ["the learned potential PET-MAD, with D3's dispersion, relaxed 30 placings of 3 pairs of endings, and has a work of separation of 2.49 J/m² for this one", "NiO ends, before relaxing and in one cell of its face, in Ni₂O₂, Ni₂O₂ at 2.1 Å", "V₃B₂ ends, before relaxing and in one cell of its face, in V, B at 0.4 Å, V at 1.0 Å, B at 1.6 Å", "the potential has no spin, and was given Mg in place of Ni"], "other_endings": ["in the same DFT with V₃B₂ ending in V, B at 0.6 Å, V at 1.0 Å, V at 1.8 Å, which ranks 0.45 J/m² behind: electron barrier 2.36 eV, hole barrier 2.27 eV, dipole −0.14 eV and work of separation 3.20 J/m², with a bare work function of 3.66 eV for V₃B₂ and V–O nearest across (its joined cell's furthest atom, of Ni, moved 0.26 Å)", "in the same DFT with V₃B₂ ending in B, V at 0.4 Å, V at 1.2 Å, B at 1.6 Å, which ranks 0.87 J/m² behind: electron barrier 2.33 eV, hole barrier 2.30 eV, dipole +0.95 eV and work of separation 2.81 J/m², with a bare work function of 4.72 eV for V₃B₂ and V–O nearest across (its joined cell's furthest atom, of B, moved 0.30 Å)"], "bonding": "shortest distance across 1.88 Å (V–O, the film's atom first); contacts within 1.17 times their covalent radii and 0.7 Å of both atoms' shortest: V–O 5.8 per nm² at 1.88 Å, B–Ni 5.8 per nm² at 2.16 Å, V–Ni 5.8 per nm² at 2.72 Å", "magnetism": ["bulk NiO is antiferromagnetic, with 1.6 µB on Ni, which came lowest from 3 collinear starts in VASP's r²SCAN before it was relaxed, by 170 meV for each magnetic atom; longer and non-collinear orders weren't tried, and the real crystal's may differ", "in our DFT code's spheres, which differ from VASP's, its magnetic atoms nearest the interface have 1.3 to 1.4 µB on Ni, against 1.6 µB on Ni at the bare face; inside the slab they have 1.6 µB on Ni", "NiO's cells are counted as magnetic ones, and its slab's moments needn't cancel", "with spins started as in the bulk, the joined cell has 0.3 µB, and its parts 0.0"], "moments_of_the_structures_atoms_bohr_magnetons": [1.56, 0.06, -1.56, -0.06, 1.58, -0.03, -1.58, 0.03, 1.56, -0.0, -1.57, 0.0, 1.57, -0.0, -1.57, 0.0, 1.57, 0.0, -1.57, 0.0, 1.57, 0.0, -1.57, 0.0, 1.57, -0.01, -1.57, -0.01, 1.56, -0.02, -1.58, 0.0, 1.29, -0.05, -1.37, 0.03, -0.68, 0.04, 0.75, 0.01, -0.12, -0.05, -0.01, 0.07, 0.0, -0.03, -0.07, 0.0, 0.1, -0.0, -0.08, -0.11, -0.01, 0.84, 0.02, -0.05], "structure": {"cell_A": [[2.936, 0.0, 0.0], [0.0, 5.862, 0.0], [0.0, 0.0, 43.2]], "symbols": "Ni O Ni O Ni O Ni O Ni O Ni O Ni O Ni O Ni O Ni O Ni O Ni O Ni O Ni O Ni O Ni O Ni O Ni O V B V B V V B V B V V B V B V V B V B V", "substrate_atoms": 36, "positions_from_the_learned_potential_A": [[2.93, 5.84, 6.97], [1.47, 1.44, 6.96], [2.93, 2.91, 6.97], [1.47, 4.37, 6.96], [1.47, 1.44, 9.07], [2.93, 2.91, 9.09], [1.47, 4.37, 9.07], [2.93, 5.84, 9.09], [2.94, 2.91, 11.17], [1.47, 4.37, 11.19], [2.94, 5.84, 11.17], [1.47, 1.44, 11.19], [1.47, 4.37, 13.28], [0.0, 5.84, 13.28], [1.47, 1.44, 13.28], [0.0, 2.91, 13.28], [0.0, 5.84, 15.36], [1.47, 1.45, 15.36], [0.0, 2.91, 15.36], [1.47, 4.38, 15.36], [1.47, 1.45, 17.43], [0.0, 2.92, 17.43], [1.47, 4.38, 17.43], [0.0, 5.85, 17.43], [0.0, 2.91, 19.54], [1.47, 4.38, 19.53], [0.0, 5.85, 19.54], [1.47, 1.45, 19.51], [1.47, 4.37, 21.62], [0.0, 0.01, 21.63], [1.47, 1.46, 21.65], [0.0, 2.89, 21.63], [0.0, 5.78, 23.76], [1.47, 1.44, 23.85], [0.0, 3.01, 23.85], [1.47, 4.38, 23.6], [1.47, 4.37, 36.24], [0.01, 5.85, 35.85], [0.01, 2.33, 35.47], [0.01, 4.57, 34.68], [1.47, 0.45, 34.31], [1.47, 3.36, 33.54], [0.01, 1.7, 33.16], [0.01, 5.27, 32.49], [0.01, 2.99, 31.89], [1.47, 1.3, 31.5], [1.47, 4.23, 30.69], [0.01, 0.06, 30.3], [0.01, 2.34, 29.69], [0.01, 4.63, 29.03], [1.47, 0.43, 28.64], [1.47, 3.37, 27.87], [0.01, 1.65, 27.5], [0.01, 5.29, 26.76], [0.01, 2.94, 26.35], [1.47, 1.43, 25.85]], "relaxed_positions_A": [[2.93, 5.84, 6.97], [1.47, 1.44, 6.96], [2.93, 2.91, 6.97], [1.47, 4.37, 6.96], [1.47, 1.44, 9.07], [2.93, 2.91, 9.09], [1.47, 4.37, 9.07], [2.93, 5.84, 9.09], [2.94, 2.91, 11.17], [1.47, 4.37, 11.19], [2.94, 5.84, 11.17], [1.47, 1.44, 11.19], [1.47, 4.37, 13.28], [0.0, 5.84, 13.28], [1.47, 1.44, 13.28], [0.0, 2.91, 13.28], [0.0, 5.84, 15.36], [1.47, 1.45, 15.36], [0.0, 2.91, 15.36], [1.47, 4.38, 15.36], [1.47, 1.45, 17.43], [0.0, 2.92, 17.43], [1.47, 4.38, 17.43], [0.0, 5.85, 17.43], [0.0, 2.93, 19.54], [1.47, 4.38, 19.52], [0.0, 5.85, 19.52], [1.47, 1.46, 19.53], [1.47, 4.4, 21.62], [0.0, 0.01, 21.6], [1.47, 1.47, 21.6], [0.0, 2.92, 21.66], [0.0, 5.82, 23.79], [1.47, 1.42, 23.7], [0.0, 3.02, 23.87], [1.47, 4.42, 23.63], [1.47, 4.34, 35.97], [0.0, 5.82, 35.59], [0.01, 2.3, 35.2], [0.01, 4.55, 34.41], [1.47, 0.42, 34.04], [1.47, 3.33, 33.27], [0.0, 1.67, 32.89], [0.0, 5.24, 32.23], [0.0, 2.96, 31.62], [1.47, 1.28, 31.23], [1.47, 4.2, 30.41], [0.0, 0.04, 30.02], [0.0, 2.32, 29.41], [0.0, 4.61, 28.75], [1.47, 0.4, 28.35], [1.47, 3.36, 27.59], [0.0, 1.64, 27.22], [0.0, 5.25, 26.45], [0.0, 2.94, 26.04], [1.47, 1.42, 25.57]], "largest_force_eV_per_A": 0.074}, "run_times": ["structure search with the learned potential PET-MAD and D3 (56 atoms): 173 s on 16 vCPUs (AMD EPYC).", "r²SCAN+rVV10 potentials and edges of a bulk crystal in our DFT code (4 atoms): 7 s on 16 vCPUs (AMD EPYC).", "HSE06 band edges of a bulk crystal in our DFT code (4 atoms): 9 s on 16 vCPUs (AMD EPYC).", "r²SCAN+rVV10 relaxation of a slab in our DFT code, 6 runs (20 to 56 atoms): 31 to 2,754 s each on 16 vCPUs (AMD EPYC, Intel Xeon).", "r²SCAN+rVV10 single point of a slab in our DFT code, 7 runs (20 to 56 atoms): 15 to 980 s each on 16 vCPUs (AMD EPYC, Intel Xeon).", "r²SCAN+rVV10 relaxation of a slab in our DFT code (56 atoms): 2,252 s on 16 vCPUs (Intel Xeon)."]}